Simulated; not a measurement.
{"formula": "La3Rh2Ir", "space_group": "C2/m", "property": "plasma frequency and Fermi velocity", "method": {"name": "r²SCAN", "program": "The DFT code and BoltzTraP2 26.3.1", "known_error": "In our tests on 28 metals, its plasma frequencies missed the measured ones by 13% in the median and were mostly too high, most of all in the magnets Fe and FeSn, at 1.7 and 2.6 times the measured."}, "notes": ["BoltzTraP2 interpolated the bands from 550 irreducible k-points. The sums over the Fermi surface are at 300 K, without spin–orbit coupling. The plasma frequency is Drude's, unscreened. All electrons are taken to have one mean free path λ, which isn't calculated. Correlations that make electrons heavier are left out."], "structure": {"cell": {"a": 14.005, "b": 4.425, "c": 9.656, "beta": 94.22}, "sites": [["La", "4i", 0.0273, 0, 0.3064], ["La", "4i", 0.3058, 0, 0.361], ["La", "4i", 0.362, 0, 0.9715], ["Rh", "4i", 0.1672, 0, 0.8333], ["Rh", "4i", 0.3324, 0, 0.6656], ["Ir", "2a", 0, 0, 0], ["Ir", "2d", 0, 0.5, 0.5]], "relaxed_in": "r²SCAN", "starting_structure": "a guess, made by putting other elements into another crystal's structure, and relaxing or resizing it with learned potentials"}, "values": {"plasma_frequency_eV": 3.0, "rms_fermi_velocity_1e5_m_per_s": 5.01, "resistivity_times_mean_free_path_1e-16_ohm_m2": 29.7, "lowest_plasma_frequency_eV": 2.89, "highest_plasma_frequency_eV": 3.08, "resistivity_times_mean_free_path_along_best_axis_1e-16_ohm_m2": 28.1, "resistivity_times_mean_free_path_along_worst_axis_1e-16_ohm_m2": 32.4}, "ground_state": {"method": "r²SCAN", "program": "dft", "energy_above_hull_meV_per_atom": 0, "magnetic_order": "none"}, "notes_on_the_results": {"notes": ["The plasma frequency is 3.08 eV at 3° from [101], 3.03 along b and 2.89 at 18° from [10−1], with a root mean square of 3.00. On their own k-mesh, these sums have 0.34 states per eV and atom at the Fermi level.", "The resistivity times λ is 28.1 × 10⁻¹⁶ Ω m² at 8° from [101], 28.8 along b and 32.4 at 13° from [10−1], with a harmonic mean of 29.7."]}, "run_times": {"this_property": ["r²SCAN single point with band energies, 5 runs (12 atoms, 144 k-points): from 13 s (bands at 85 k-points) to 36 s (bands at 550 k-points) on 16 vCPUs (AMD EPYC), summing to 2.3 min.", "BoltzTraP2, band interpolation and Boltzmann transport, 3 runs (12 atoms, 6 bands): from 4 s (85 irreducible k-points) to 6 s (550 irreducible k-points) on 4 vCPUs (AMD EPYC), summing to 14 s.", "Together these used 37 vCPU-minutes."]}}